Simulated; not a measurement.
{"formula": "Ba3WO5I2", "space_group": "Cmcm", "property": "orbital make-up of the electronic states", "method": {"name": "r²SCAN, with Löwdin's projections of the states", "program": "our DFT code", "known_error": "In our tests on 61 crystals, our DFT code and VASP agreed within 0.05 eV on a centre and 1 point on a share nine times in ten, but another choice of orbitals often changes a share by 10 to 60% of itself, and typically moves a centre by 0.1 eV, or by 0.3 for an early metal's d and 0.7 for a metal's p."}, "notes": ["Our DFT code projects the states on free atoms' orbitals, made orthogonal by Löwdin's method, and our own script averages over energy, so counts and shares are approximate.", "A shell's centre is the mean energy of the middle 80% of its filled states, over all its element's atoms, and its marks are the means around their 10% and 90% points. Its count includes its share of the bonds, so a formally empty shell has one too.", "What a shell has below the lowest energy that is counted, as in the 2s bands of N, O and F, is left out, so its count can be short.", "Energies are from the valence-band top, and states are counted down to −12 eV, or −17 for Ba 5p. A shell may have gaps between its marks, so its centre is a mean and needn't be a level. Weight in a distant band can pull a mark far out, and the centre too.", "The shares of the highest filled and the lowest empty state are means over any states that are degenerate with them. Those within 0.3 eV can differ, since a flatter band nearby can outweigh that state.", "The rest of the states lies in shells that aren't named, such as most elements' outer s, or in no orbital, as between the atoms. Most metals' empty p shells aren't projected on, so their neighbours' counts and shares take in part of that weight.", "The empty d shell of Ba is projected on for the shares, and not for the counts.", "The d shell of Ba is wide enough to take in part of the neighbours' states, so its weight in the filled states can be too high.", "These states are calculated without spin–orbit coupling, which would split Ba 5p, I 5p and W 5d.", "The remaining notes are on the crystal's structure and ground state.", "In a wide-gap oxide of Ti, V, Nb, Ta, Mo or W, the gap in r²SCAN is typically 0 to 15% below the measured edge of absorption, by our tests.", "With spin–orbit coupling a gap in r²SCAN is usually too narrow, so it needn't be nearer the real one than the gap without."], "structure": {"cell": {"a": 6, "b": 15.154, "c": 11.812}, "sites": [["Ba", "4c", 0, 0.1252, 0.25], ["Ba", "8f", 0, 0.3398, 0.0335], ["W", "4c", 0, 0.7622, 0.25], ["O", "4c", 0, 0.8759, 0.25], ["O", "16h", 0.2181, 0.2699, 0.6386], ["I", "4a", 0, 0, 0], ["I", "4c", 0, 0.5087, 0.25]], "relaxed_in": "r²SCAN", "starting_structure": "a guess, made by putting other elements into another crystal's structure, and relaxing or resizing it with learned potentials"}, "values": {"filled_shells": {"Ba 5p": {"electrons_per_atom": 5.9, "centre_eV": -10.96, "lower_mark_eV": -11.4, "upper_mark_eV": -10.0}, "W 5d": {"electrons_per_atom": 3.2, "centre_eV": -3.92, "lower_mark_eV": -4.1, "upper_mark_eV": -3.7}, "O 2p": {"electrons_per_atom": 5.1, "centre_eV": -2.16, "lower_mark_eV": -4.0, "upper_mark_eV": -0.7}, "I 5p": {"electrons_per_atom": 5.7, "centre_eV": -0.98, "lower_mark_eV": -2.0, "upper_mark_eV": -0.2}}, "shares_within_0.3_eV_of_the_valence_band_top_percent": {"I 5p": 85, "O 2p": 10, "Ba 5d": 3, "the rest": 2}, "shares_within_0.3_eV_of_the_conduction_band_bottom_percent": {"W 5d": 64, "O 2p": 23, "Ba 5d": 9, "the rest": 4}, "shares_of_the_highest_filled_state_percent": {"I 5p": 82, "O 2p": 13, "Ba 5d": 3, "W 5d": 1, "the rest": 2}, "shares_of_the_lowest_empty_state_percent": {"W 5d": 60, "O 2p": 19, "Ba 5d": 16, "the rest": 4}}, "ground_state": {"method": "r²SCAN", "program": "our DFT code", "energy_above_hull_meV_per_atom": 0, "magnetic_order": "none"}, "notes_on_the_results": {"notes": ["The highest energy at which Ba 5p holds most of the states is −10.22 eV, and the next band begins 6.00 eV above that."]}, "run_times": {"this_property": ["Our DFT code, r²SCAN single point with density of states, 2 runs (22 atoms, 75 k-points, 500-point k-mesh for the density of states): 57 to 67 s each on 16 vCPUs (Intel Xeon).", "Of these, the runs added for the analysis of the shells (methods run: r²SCAN) used 18 vCPU-minutes.", "Of these, the runs added for the analysis of the band edges (methods run: r²SCAN) used 15 vCPU-minutes.", "A calculation may also rest on runs that weren't added for it."]}}